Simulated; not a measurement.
{"series": "Thermal ALD on Rh(111) from Rh(Me-amd)(CO)2", "what_changes": "the co-reactant", "about": "These values are gathered from the members' own records, and the series may have further members that aren't given here. A pair of members is compared in the methods that have both. The methods disagree on it if two put it in opposite orders, each by more than any stated margin, and it's otherwise too close to tell if one is within that margin. Signs are counted likewise. A percentage is null where the mean size is within the margin. Agreement between methods doesn't show that they're right.", "quantities": [{"quantity": "the lowest temperature at which the film grows, limited or not, in K", "methods_and_checks": ["Our own mean-field simulations of thermal ALD on one face of the film, every 25 °C from 50 to 650 °C, with rate constants from plane-wave DFT: rev-vdW-DF2's structures and vibrations, and each functional's single points. Doses are 10 Pa of the precursor for 2 s and 100 Pa of each co-reactant for 10 s. optB88-vdW is close kin to rev-vdW-DF2, and RPBE has no dispersion, which can give a molecule a false barrier to landing. The model has only the film's own surface and buries free carbon only where a quantity says so, so it can miss the decomposition that ends a real window. It assumes that by-products never return, so that an uphill cycle can run, that a dose of Si or B limits itself, and that just one layer of a compound film can react in a cycle, and mixes freely. It also assumes that H and a co-reactant's own species don't crowd the precursor's, though in DFT's layers they do. Many windows rest on that, so a note gives rev-vdW-DF2's value with shared crowding where it differs. Each cycle has its own list of steps, whose choice can change a carbon-bearing precursor's growth hundreds of times, and decide whether there is any. A full layer can jam, since a step's products need their whole size in it, which can give a false lack of growth. Growth can be very sensitive to those sizes: making one residue 7% smaller cut one cycle's a hundredfold, and giving fragments that differ only in H their own sizes, in place of one, moved some onsets by over 200 K, in several functionals alike. Growth counts as the film's where it's near its composition, the precursor doesn't go on depositing with its residues, and no one foreign solid stays favoured, with over one atom a nm² of its foreign elements on the face, through all the doses (in unlimited growth, the precursor's) of the last cycle, or of most of the last ones where they swing. One usually is after some dose, so a real film may be impure. Growth doesn't count as self-limited where a longer dose of the precursor, or of a co-reactant with Al or Zn, was found to raise the deposit steeply, to several layers. All four functionals put every checked deposition from a halide, a carbonyl or RuO4 too far uphill, by about half of its enthalpy's mean size, so a lack of growth, or etching, may be false even where they agree. This model missed our pass mark against published processes (70% of each outcome right, and temperatures within 50 K, better than guessing their median and 75% in order). So did an earlier version, whose cases guided its changes. It ran at its own doses, on flat faces, and is fitted to no case, but wasn't built blind to any. Growth counted, self-limited or not, at any temperature that the paper tried, unless one foreign solid stayed favoured. The figures are rev-vdW-DF2's. Its new cases are too few for a pass. Of 6 processes that grew the metal, it grew it in 3, but all of those are just old cases with one more dose. In 6 that grew an oxide or a nitride, it grew no metal, but nothing else either. For 7 precursors, its temperatures of decomposition were a mean 219 K from the published ones (42% of the absolute temperature; +162 K with its sign), or 120 K (23%; +40 K) if their carbon can become graphite, against 85 K for guessing their median. Many of the published ones are only upper bounds, and one is disputed. On the old cases, which are no test of the changes, it grew the metal in 19 of the 24 that did (RPBE in 4, and rev-vdW-DF2 in 2 if every adsorbate crowds every other), and wrongly in 3 of the 11 that didn't. It was off by 78 K (16%; +58 K) in 18 lowest reported temperatures of growth, against 47 K for guessing, and by 267 K (50%; +255 K) in 8 of decomposition, or 126 K (24%; +37 K) with graphite, against 86 K. Temperatures outside 50 to 650 °C count as those ends, and without graphite 9 of the 15 precursors didn't decompose below 650 °C. Most of the processes that grew the metal burn the ligands of Ru, Rh or Ir, and none confirms the model's growth from a chloride, or of a silicide or an aluminide. The model also missed our pass mark on published processes for Co, Cu, Ni, Pt, W and four nitrides, with no silicide or aluminide among them. They were listed beforehand, but the model was then changed after runs on closely related cycles, and a few weren't calculated. In rev-vdW-DF2 it grew the metal in 13 of 15 that did (7 if every adsorbate crowds every other, and 4 in RPBE), though two of those were only a Cu precursor's own decomposition. The count stayed at 13 until more of nitrogen's steps were added, which made it 14, but that came after these results had been seen, so the gain is no test. It grew the metal in just 2 of 12 more that had been set aside as poorer tests. It grew a conducting nitride in 2 of 10 that did, and only from 450 °C. Of 28 that gave an oxide, another nitride or nothing, it wrongly grew the conductor in 11 (4 with that crowding), and nothing in 14. With O₂ or O₃ as the only co-reactant, all 12 processes of Co, Cu, Ni and W really gave oxides, but it gave the metal in 7. It was off by a mean 122 K (23% of the absolute temperature; +89 K with its sign) in 11 lowest reported temperatures of growth, most of all on the nitrides, against 79 K for guessing their median. In 11 temperatures of decomposition, many only bounds and none on Cu or Ni, it was off by 264 K (51%; +264 K), or 135 K (26%; +84 K) with graphite, against 66 K. Those figures count as 650 °C the 2 that didn't grow below that, and the 7 that didn't decompose (1 with graphite)."], "members": [{"member": "(CH3)2NNH2", "note": "None up to 923 K in rev-vdW-DF2, r²SCAN+rVV10 and optB88-vdW. How much of it would form wasn't calculated. At 325 to 350 °C in RPBE the deposit rises in step with the precursor's dose, though the precursor alone deposits almost nothing. That run has only the shared steps, and may crowd the precursor's own O, N or Si differently, so either result may be false. The precursor's carbon has no sink in the model's main runs, so any that stays shuts the face, and limits the growth by assumption. A lack of deposition by the precursor alone, or a window's upper end, is therefore no sign that it's stable. In the other limit, if its carbon can also become graphite with no barrier, which may be too easy, the precursor alone first goes on depositing at 275 °C in rev-vdW-DF2. Only bare C atoms and chains become graphite, so any other fragments can jam the face, and delay that by over 100 K. Growth counts as self-limited at 300 °C in rev-vdW-DF2; 150 to 275 °C in RPBE, though it's unlimited at a lower temperature. Only thresholds tell the two apart, so it may still rise in step with the dose.", "RPBE": 498.0}, {"member": "(CH3)3CNH2", "note": "None up to 923 K in rev-vdW-DF2, r²SCAN+rVV10 and optB88-vdW. The cycles already deposit from 548 K in rev-vdW-DF2 (solid C), 623 K in r²SCAN+rVV10 (solid C) and 523 K in optB88-vdW (solid C), and only the favouring of that solid keeps this from counting. How much of it would form wasn't calculated. The precursor's carbon has no sink in the model's main runs, so any that stays shuts the face, and limits the growth by assumption. A lack of deposition by the precursor alone, or a window's upper end, is therefore no sign that it's stable. In the other limit, if its carbon can also become graphite with no barrier, which may be too easy, the precursor alone first goes on depositing at 275 °C in rev-vdW-DF2. Only bare C atoms and chains become graphite, so any other fragments can jam the face, and delay that by over 100 K. Growth counts as self-limited at 150 to 375 °C in RPBE, though it's unlimited at a lower temperature. Only thresholds tell the two apart, so it may still rise in step with the dose.", "RPBE": 348.0}, {"member": "Al(CH3)3", "note": "None up to 923 K in rev-vdW-DF2, r²SCAN+rVV10, optB88-vdW and RPBE. The cycles already deposit from 523 K in optB88-vdW (solid AlN), and only the favouring of that solid keeps this from counting. How much of it would form wasn't calculated. The precursor's carbon has no sink in the model's main runs, so any that stays shuts the face, and limits the growth by assumption. A lack of deposition by the precursor alone, or a window's upper end, is therefore no sign that it's stable. In the other limit, if its carbon can also become graphite with no barrier, which may be too easy, the precursor alone first goes on depositing at 275 °C in rev-vdW-DF2. Only bare C atoms and chains become graphite, so any other fragments can jam the face, and delay that by over 100 K."}, {"member": "AlH3(N(CH3)3)", "note": "None up to 923 K in rev-vdW-DF2, r²SCAN+rVV10, optB88-vdW and RPBE. The cycles already deposit from 348 K in RPBE (solid RhAl), and only the favouring of that solid keeps this from counting. How much of it would form wasn't calculated. The precursor's carbon has no sink in the model's main runs, so any that stays shuts the face, and limits the growth by assumption. A lack of deposition by the precursor alone, or a window's upper end, is therefore no sign that it's stable. In the other limit, if its carbon can also become graphite with no barrier, which may be too easy, the precursor alone first goes on depositing at 275 °C in rev-vdW-DF2. Only bare C atoms and chains become graphite, so any other fragments can jam the face, and delay that by over 100 K."}, {"member": "B2H6", "note": "None up to 923 K in rev-vdW-DF2, r²SCAN+rVV10, optB88-vdW and RPBE. How much of it would form wasn't calculated. The precursor's carbon has no sink in the model's main runs, so any that stays shuts the face, and limits the growth by assumption. A lack of deposition by the precursor alone, or a window's upper end, is therefore no sign that it's stable. In the other limit, if its carbon can also become graphite with no barrier, which may be too easy, the precursor alone first goes on depositing at 275 °C in rev-vdW-DF2. Only bare C atoms and chains become graphite, so any other fragments can jam the face, and delay that by over 100 K. Growth counts as self-limited at 150 to 375 °C in RPBE, though it's unlimited at a lower temperature. Only thresholds tell the two apart, so it may still rise in step with the dose. Near or below the simulated amounts of B*, DFT's layers rebuild the face or react, so their saturation is unsure, and a real face may go on reacting."}, {"member": "CH3CH(CH3)OH", "note": "None up to 923 K in rev-vdW-DF2, r²SCAN+rVV10 and optB88-vdW. How much of it would form wasn't calculated. The precursor's carbon has no sink in the model's main runs, so any that stays shuts the face, and limits the growth by assumption. A lack of deposition by the precursor alone, or a window's upper end, is therefore no sign that it's stable. In the other limit, if its carbon can also become graphite with no barrier, which may be too easy, the precursor alone first goes on depositing at 275 °C in rev-vdW-DF2. Only bare C atoms and chains become graphite, so any other fragments can jam the face, and delay that by over 100 K. Growth counts as self-limited at 300 °C in rev-vdW-DF2; 150 to 375 °C in RPBE, though it's unlimited at a lower temperature. Only thresholds tell the two apart, so it may still rise in step with the dose.", "RPBE": 348.0}, {"member": "CH3CH2I and then H2", "note": "None up to 923 K in optB88-vdW. With shared crowding, none. The cycles already deposit from 548 K in rev-vdW-DF2 (solid C), 548 K in optB88-vdW (solid C) and 348 K in RPBE (solid C), and only the favouring of that solid keeps this from counting. How much of it would form wasn't calculated. At 300 °C rev-vdW-DF2 favours solid C after Rh(Me-amd)(CO)2, by 1.15 eV an atom; and C after CH3CH2I, by 1.03 eV an atom. The model keeps such atoms on top, for another dose to remove, so a real film may be less pure, or that solid. At 300 to 325 °C in RPBE the deposit rises in step with the precursor's dose, though the precursor alone deposits almost nothing. That run has only the shared steps, and may crowd the precursor's own O, N or Si differently, so either result may be false. The precursor's carbon has no sink in the model's main runs, so any that stays shuts the face, and limits the growth by assumption. A lack of deposition by the precursor alone, or a window's upper end, is therefore no sign that it's stable. In the other limit, if its carbon can also become graphite with no barrier, which may be too easy, the precursor alone first goes on depositing at 275 °C in rev-vdW-DF2. Only bare C atoms and chains become graphite, so any other fragments can jam the face, and delay that by over 100 K. Growth counts as self-limited at 300 °C in rev-vdW-DF2; 150 to 275 and 575 to 650 °C in RPBE, though it's unlimited at a lower temperature. Only thresholds tell the two apart, so it may still rise in step with the dose.", "RPBE": 423.0}, {"member": "CH3CH2OH", "note": "None up to 923 K in rev-vdW-DF2, r²SCAN+rVV10 and optB88-vdW. How much of it would form wasn't calculated. The precursor's carbon has no sink in the model's main runs, so any that stays shuts the face, and limits the growth by assumption. A lack of deposition by the precursor alone, or a window's upper end, is therefore no sign that it's stable. In the other limit, if its carbon can also become graphite with no barrier, which may be too easy, the precursor alone first goes on depositing at 275 °C in rev-vdW-DF2. Only bare C atoms and chains become graphite, so any other fragments can jam the face, and delay that by over 100 K. Growth counts as self-limited at 150 to 375 °C in RPBE, though it's unlimited at a lower temperature. Only thresholds tell the two apart, so it may still rise in step with the dose.", "RPBE": 348.0}, {"member": "CH3OH", "note": "None up to 923 K in rev-vdW-DF2, r²SCAN+rVV10 and optB88-vdW. How much of it would form wasn't calculated. The precursor's carbon has no sink in the model's main runs, so any that stays shuts the face, and limits the growth by assumption. A lack of deposition by the precursor alone, or a window's upper end, is therefore no sign that it's stable. In the other limit, if its carbon can also become graphite with no barrier, which may be too easy, the precursor alone first goes on depositing at 275 °C in rev-vdW-DF2. Only bare C atoms and chains become graphite, so any other fragments can jam the face, and delay that by over 100 K. Growth counts as self-limited at 300 °C in rev-vdW-DF2; 150 to 375 °C in RPBE, though it's unlimited at a lower temperature. Only thresholds tell the two apart, so it may still rise in step with the dose.", "RPBE": 348.0}, {"member": "H2", "note": "None up to 923 K in rev-vdW-DF2 and optB88-vdW. The cycles already deposit from 548 K in rev-vdW-DF2 (solid C) and 548 K in optB88-vdW (solid C), and only the favouring of that solid keeps this from counting. How much of it would form wasn't calculated. At 300 to 325 °C in RPBE the deposit rises in step with the precursor's dose, though the precursor alone deposits almost nothing. That run has only the shared steps, and may crowd the precursor's own O, N or Si differently, so either result may be false. The precursor's carbon has no sink in the model's main runs, so any that stays shuts the face, and limits the growth by assumption. A lack of deposition by the precursor alone, or a window's upper end, is therefore no sign that it's stable. In the other limit, if its carbon can also become graphite with no barrier, which may be too easy, the precursor alone first goes on depositing at 275 °C in rev-vdW-DF2. Only bare C atoms and chains become graphite, so any other fragments can jam the face, and delay that by over 100 K. Growth counts as self-limited at 150 to 275 and 575 to 650 °C in RPBE, though it's unlimited at a lower temperature. Only thresholds tell the two apart, so it may still rise in step with the dose.", "RPBE": 348.0}, {"member": "H2O", "note": "None up to 923 K in rev-vdW-DF2, r²SCAN+rVV10 and optB88-vdW. The cycles already deposit from 548 K in rev-vdW-DF2 (solid C), 548 K in r²SCAN+rVV10 (solid C) and 523 K in optB88-vdW (solid C), and only the favouring of that solid keeps this from counting. How much of it would form wasn't calculated. The precursor's carbon has no sink in the model's main runs, so any that stays shuts the face, and limits the growth by assumption. A lack of deposition by the precursor alone, or a window's upper end, is therefore no sign that it's stable. In the other limit, if its carbon can also become graphite with no barrier, which may be too easy, the precursor alone first goes on depositing at 275 °C in rev-vdW-DF2. Only bare C atoms and chains become graphite, so any other fragments can jam the face, and delay that by over 100 K. Growth counts as self-limited at 300 °C in rev-vdW-DF2; 150 to 275, 325 to 450, 500 and 550 °C in RPBE, though it's unlimited at a lower temperature. Only thresholds tell the two apart, so it may still rise in step with the dose.", "RPBE": 348.0}, {"member": "H2O2", "note": "With shared crowding, none. The cycles already deposit from 423 K in rev-vdW-DF2 (solid C), 473 K in r²SCAN+rVV10 (solid C) and 423 K in optB88-vdW (solid C), and only the favouring of that solid keeps this from counting. How much of it would form wasn't calculated. At 250 °C rev-vdW-DF2 favours solid C after Rh(Me-amd)(CO)2, by 0.80 eV an atom; and RhO2 after H2O2, by 0.08 eV an atom. The model keeps such atoms on top, for another dose to remove, so a real film may be less pure, or that solid. Its outcome depends on steps whose tops weren't found. At 300 to 350 °C in RPBE the deposit rises in step with the precursor's dose, though the precursor alone deposits almost nothing. That run has only the shared steps, and may crowd the precursor's own O, N or Si differently, so either result may be false. The precursor's carbon has no sink in the model's main runs, so any that stays shuts the face, and limits the growth by assumption. A lack of deposition by the precursor alone, or a window's upper end, is therefore no sign that it's stable. In the other limit, if its carbon can also become graphite with no barrier, which may be too easy, the precursor alone first goes on depositing at 275 °C in rev-vdW-DF2. Only bare C atoms and chains become graphite, so any other fragments can jam the face, and delay that by over 100 K. Growth counts as self-limited at 150 to 200 and 250 to 275 °C in RPBE, though it's unlimited at a lower temperature. Only thresholds tell the two apart, so it may still rise in step with the dose.", "rev-vdW-DF2": 473.0, "r²SCAN+rVV10": 498.0, "optB88-vdW": 473.0, "RPBE": 348.0}, {"member": "HCHO", "note": "None up to 923 K in rev-vdW-DF2, r²SCAN+rVV10 and optB88-vdW. How much of it would form wasn't calculated. The precursor's carbon has no sink in the model's main runs, so any that stays shuts the face, and limits the growth by assumption. A lack of deposition by the precursor alone, or a window's upper end, is therefore no sign that it's stable. In the other limit, if its carbon can also become graphite with no barrier, which may be too easy, the precursor alone first goes on depositing at 275 °C in rev-vdW-DF2. Only bare C atoms and chains become graphite, so any other fragments can jam the face, and delay that by over 100 K. Growth counts as self-limited at 150 to 325 °C in RPBE, though it's unlimited at a lower temperature. Only thresholds tell the two apart, so it may still rise in step with the dose.", "RPBE": 373.0}, {"member": "HCOOH", "note": "None up to 923 K in rev-vdW-DF2, r²SCAN+rVV10 and optB88-vdW. How much of it would form wasn't calculated. The precursor's carbon has no sink in the model's main runs, so any that stays shuts the face, and limits the growth by assumption. A lack of deposition by the precursor alone, or a window's upper end, is therefore no sign that it's stable. In the other limit, if its carbon can also become graphite with no barrier, which may be too easy, the precursor alone first goes on depositing at 275 °C in rev-vdW-DF2. Only bare C atoms and chains become graphite, so any other fragments can jam the face, and delay that by over 100 K. Growth counts as self-limited at 150 to 550 °C in RPBE, though it's unlimited at a lower temperature. Only thresholds tell the two apart, so it may still rise in step with the dose.", "RPBE": 348.0}, {"member": "HI and then H2", "note": "None up to 923 K in optB88-vdW. With shared crowding, none. The cycles already deposit from 548 K in rev-vdW-DF2 (solid C) and 548 K in optB88-vdW (solid C), and only the favouring of that solid keeps this from counting. How much of it would form wasn't calculated. At 300 °C rev-vdW-DF2 favours solid C after Rh(Me-amd)(CO)2, by 1.15 eV an atom; and C after HI, by 0.87 eV an atom. The model keeps such atoms on top, for another dose to remove, so a real film may be less pure, or that solid. At 300 to 325 °C in RPBE the deposit rises in step with the precursor's dose, though the precursor alone deposits almost nothing. That run has only the shared steps, and may crowd the precursor's own O, N or Si differently, so either result may be false. The precursor's carbon has no sink in the model's main runs, so any that stays shuts the face, and limits the growth by assumption. A lack of deposition by the precursor alone, or a window's upper end, is therefore no sign that it's stable. In the other limit, if its carbon can also become graphite with no barrier, which may be too easy, the precursor alone first goes on depositing at 275 °C in rev-vdW-DF2. Only bare C atoms and chains become graphite, so any other fragments can jam the face, and delay that by over 100 K. Growth counts as self-limited at 300 °C in rev-vdW-DF2; 150 to 275 and 575 to 650 °C in RPBE, though it's unlimited at a lower temperature. Only thresholds tell the two apart, so it may still rise in step with the dose.", "RPBE": 348.0}, {"member": "N2H4", "note": "None up to 923 K in rev-vdW-DF2 and optB88-vdW. The cycles already deposit from 548 K in rev-vdW-DF2 (solid C) and 548 K in optB88-vdW (solid C), and only the favouring of that solid keeps this from counting. How much of it would form wasn't calculated. At 325 to 350 °C in RPBE the deposit rises in step with the precursor's dose, though the precursor alone deposits almost nothing. That run has only the shared steps, and may crowd the precursor's own O, N or Si differently, so either result may be false. The precursor's carbon has no sink in the model's main runs, so any that stays shuts the face, and limits the growth by assumption. A lack of deposition by the precursor alone, or a window's upper end, is therefore no sign that it's stable. In the other limit, if its carbon can also become graphite with no barrier, which may be too easy, the precursor alone first goes on depositing at 275 °C in rev-vdW-DF2. Only bare C atoms and chains become graphite, so any other fragments can jam the face, and delay that by over 100 K. Growth counts as self-limited at 300 °C in rev-vdW-DF2; 150 to 275 °C in RPBE, though it's unlimited at a lower temperature. Only thresholds tell the two apart, so it may still rise in step with the dose.", "RPBE": 348.0}, {"member": "N2O", "note": "None up to 923 K in r²SCAN+rVV10. The cycles already deposit from 498 K in rev-vdW-DF2 (solid C), 498 K in r²SCAN+rVV10 (solid C) and 498 K in optB88-vdW (solid C), and only the favouring of that solid keeps this from counting. How much of it would form wasn't calculated. At 300 °C rev-vdW-DF2 favours solid C after Rh(Me-amd)(CO)2, by 1.10 eV an atom; and RhO2 after N2O, by 0.05 eV an atom. The model keeps such atoms on top, for another dose to remove, so a real film may be less pure, or that solid. Its outcome depends on steps whose tops weren't found. The precursor's carbon has no sink in the model's main runs, so any that stays shuts the face, and limits the growth by assumption. A lack of deposition by the precursor alone, or a window's upper end, is therefore no sign that it's stable. In the other limit, if its carbon can also become graphite with no barrier, which may be too easy, the precursor alone first goes on depositing at 275 °C in rev-vdW-DF2. Only bare C atoms and chains become graphite, so any other fragments can jam the face, and delay that by over 100 K. Growth counts as self-limited at 150 to 250 and 300 °C in RPBE, though it's unlimited at a lower temperature. Only thresholds tell the two apart, so it may still rise in step with the dose. At 200 °C in rev-vdW-DF2, where no growth is given, Rh starts to deposit within 200 more cycles, though perhaps not as the pure film. A functional was run so long at one temperature at most, so growth may start late at others too. At 250 °C in rev-vdW-DF2; 225 to 275 °C in optB88-vdW the cycles don't settle, but swing, and their mean is given. Such swings need the model's uniform layer, and may not be real.", "optB88-vdW": 548.0, "RPBE": 348.0}, {"member": "NH3", "note": "None up to 923 K in rev-vdW-DF2, r²SCAN+rVV10 and optB88-vdW. How much of it would form wasn't calculated. The precursor's carbon has no sink in the model's main runs, so any that stays shuts the face, and limits the growth by assumption. A lack of deposition by the precursor alone, or a window's upper end, is therefore no sign that it's stable. In the other limit, if its carbon can also become graphite with no barrier, which may be too easy, the precursor alone first goes on depositing at 275 °C in rev-vdW-DF2. Only bare C atoms and chains become graphite, so any other fragments can jam the face, and delay that by over 100 K. Growth counts as self-limited at 300 °C in rev-vdW-DF2; 150 to 650 °C in RPBE, though it's unlimited at a lower temperature. Only thresholds tell the two apart, so it may still rise in step with the dose.", "RPBE": 348.0}, {"member": "NH3 and then H2", "note": "With shared crowding, 598 K. The cycles already deposit from 548 K in optB88-vdW (solid C), and only the favouring of that solid keeps this from counting. How much of it would form wasn't calculated. At 300 °C rev-vdW-DF2 favours solid C after Rh(Me-amd)(CO)2, by 1.14 eV an atom; and C after NH3, by 0.31 eV an atom. The model keeps such atoms on top, for another dose to remove, so a real film may be less pure, or that solid. At 300 to 325 °C in RPBE the deposit rises in step with the precursor's dose, though the precursor alone deposits almost nothing. That run has only the shared steps, and may crowd the precursor's own O, N or Si differently, so either result may be false. The precursor's carbon has no sink in the model's main runs, so any that stays shuts the face, and limits the growth by assumption. A lack of deposition by the precursor alone, or a window's upper end, is therefore no sign that it's stable. In the other limit, if its carbon can also become graphite with no barrier, which may be too easy, the precursor alone first goes on depositing at 275 °C in rev-vdW-DF2. Only bare C atoms and chains become graphite, so any other fragments can jam the face, and delay that by over 100 K. Growth counts as self-limited at 300 °C in optB88-vdW; 150 to 275 and 575 to 650 °C in RPBE, though it's unlimited at a lower temperature. Only thresholds tell the two apart, so it may still rise in step with the dose.", "rev-vdW-DF2": 548.0, "RPBE": 348.0}, {"member": "O2", "note": "With shared crowding, none. The cycles already deposit from 548 K in optB88-vdW (solid C), and only the favouring of that solid keeps this from counting. How much of it would form wasn't calculated. At 300 °C rev-vdW-DF2 favours solid C after Rh(Me-amd)(CO)2, by 0.85 eV an atom; and RhO2 after O2, by 0.38 eV an atom. The model keeps such atoms on top, for another dose to remove, so a real film may be less pure, or that solid. At 325 °C in RPBE the deposit rises in step with the precursor's dose, though the precursor alone deposits almost nothing. That run has only the shared steps, and may crowd the precursor's own O, N or Si differently, so either result may be false. The precursor's carbon has no sink in the model's main runs, so any that stays shuts the face, and limits the growth by assumption. A lack of deposition by the precursor alone, or a window's upper end, is therefore no sign that it's stable. In the other limit, if its carbon can also become graphite with no barrier, which may be too easy, the precursor alone first goes on depositing at 275 °C in rev-vdW-DF2. Only bare C atoms and chains become graphite, so any other fragments can jam the face, and delay that by over 100 K. RhO2 leaves as fast as its vapour pressure in the model allows at 350 to 400 °C in RPBE. That rate is an upper bound, and the pressure can be several powers of ten off, so any etching, onset or end of growth there is unsure. Growth counts as self-limited at 300 °C in optB88-vdW; 150, 225 and 275 to 300 °C in RPBE, though it's unlimited at a lower temperature. Only thresholds tell the two apart, so it may still rise in step with the dose. At 275 °C in r²SCAN+rVV10; 275 °C in optB88-vdW the cycles don't settle, but swing, and their mean is given. Such swings need the model's uniform layer, and may not be real.", "rev-vdW-DF2": 548.0, "RPBE": 373.0}, {"member": "O2 and then CH3OH", "note": "None up to 923 K in optB88-vdW. With shared crowding, none. The cycles already deposit from 423 K in r²SCAN+rVV10 (solid C), 548 K in optB88-vdW (solid C) and 373 K in RPBE (solid C), and only the favouring of that solid keeps this from counting. How much of it would form wasn't calculated. At 275 °C rev-vdW-DF2 favours solid C after Rh(Me-amd)(CO)2, by 0.72 eV an atom; and RhO2 after O2, by 0.38 eV an atom; and C after CH3OH, by 0.48 eV an atom. The model keeps such atoms on top, for another dose to remove, so a real film may be less pure, or that solid. At 325 °C in RPBE the deposit rises in step with the precursor's dose, though the precursor alone deposits almost nothing. That run has only the shared steps, and may crowd the precursor's own O, N or Si differently, so either result may be false. The precursor's carbon has no sink in the model's main runs, so any that stays shuts the face, and limits the growth by assumption. A lack of deposition by the precursor alone, or a window's upper end, is therefore no sign that it's stable. In the other limit, if its carbon can also become graphite with no barrier, which may be too easy, the precursor alone first goes on depositing at 275 °C in rev-vdW-DF2. Only bare C atoms and chains become graphite, so any other fragments can jam the face, and delay that by over 100 K. RhO2 leaves as fast as its vapour pressure in the model allows at 350 to 400 °C in RPBE. That rate is an upper bound, and the pressure can be several powers of ten off, so any etching, onset or end of growth there is unsure. Growth counts as self-limited at 225 and 275 to 300 °C in RPBE, though it's unlimited at a lower temperature. Only thresholds tell the two apart, so it may still rise in step with the dose. At 275 and 325 °C in r²SCAN+rVV10; 275 to 300 °C in optB88-vdW the cycles don't settle, but swing, and their mean is given. Such swings need the model's uniform layer, and may not be real.", "rev-vdW-DF2": 548.0, "RPBE": 548.0}, {"member": "O2 and then H2", "note": "With shared crowding, 523 K. The cycles already deposit from 423 K in optB88-vdW (solid C) and 373 K in RPBE (solid C), and only the favouring of that solid keeps this from counting. How much of it would form wasn't calculated. At 275 °C rev-vdW-DF2 favours solid C after Rh(Me-amd)(CO)2, by 0.73 eV an atom; and RhO2 after O2, by 0.38 eV an atom. The model keeps such atoms on top, for another dose to remove, so a real film may be less pure, or that solid. Its outcome depends on steps whose tops weren't found. The precursor's carbon has no sink in the model's main runs, so any that stays shuts the face, and limits the growth by assumption. A lack of deposition by the precursor alone, or a window's upper end, is therefore no sign that it's stable. In the other limit, if its carbon can also become graphite with no barrier, which may be too easy, the precursor alone first goes on depositing at 275 °C in rev-vdW-DF2. Only bare C atoms and chains become graphite, so any other fragments can jam the face, and delay that by over 100 K. RhO2 leaves as fast as its vapour pressure in the model allows at 350 to 400 °C in RPBE. That rate is an upper bound, and the pressure can be several powers of ten off, so any etching, onset or end of growth there is unsure. Growth counts as self-limited at 275 to 300 °C in RPBE, though it's unlimited at a lower temperature. Only thresholds tell the two apart, so it may still rise in step with the dose. At 175 °C in optB88-vdW the cycles don't settle, but swing, and their mean is given. Such swings need the model's uniform layer, and may not be real.", "rev-vdW-DF2": 448.0, "r²SCAN+rVV10": 448.0, "optB88-vdW": 448.0, "RPBE": 423.0}, {"member": "O2 and then NH3", "note": "None up to 923 K in r²SCAN+rVV10 and optB88-vdW. With shared crowding, none. How much of it would form wasn't calculated. At 300 °C rev-vdW-DF2 favours solid C after Rh(Me-amd)(CO)2, by 1.12 eV an atom; and RhO2 after O2, by 0.40 eV an atom; and RhO2 after NH3, by 0.39 eV an atom. The model keeps such atoms on top, for another dose to remove, so a real film may be less pure, or that solid. The precursor's carbon has no sink in the model's main runs, so any that stays shuts the face, and limits the growth by assumption. A lack of deposition by the precursor alone, or a window's upper end, is therefore no sign that it's stable. In the other limit, if its carbon can also become graphite with no barrier, which may be too easy, the precursor alone first goes on depositing at 275 °C in rev-vdW-DF2. Only bare C atoms and chains become graphite, so any other fragments can jam the face, and delay that by over 100 K. RhO2 leaves as fast as its vapour pressure in the model allows at 350 to 400 °C in RPBE. That rate is an upper bound, and the pressure can be several powers of ten off, so any etching, onset or end of growth there is unsure. Growth counts as self-limited at 300 °C in rev-vdW-DF2; 225 °C in RPBE, though it's unlimited at a lower temperature. Only thresholds tell the two apart, so it may still rise in step with the dose. At 275 °C in rev-vdW-DF2; 275 to 300 °C in r²SCAN+rVV10; 275 to 300 °C in optB88-vdW the cycles don't settle, but swing, and their mean is given. Such swings need the model's uniform layer, and may not be real.", "RPBE": 623.0}, {"member": "O3", "note": "None up to 923 K in r²SCAN+rVV10 and optB88-vdW. With shared crowding, none. The cycles already deposit from 598 K in r²SCAN+rVV10 (solid C), 548 K in optB88-vdW (solid C) and 323 K in RPBE (solid RhO2), and only the favouring of that solid keeps this from counting. How much of it would form wasn't calculated. At 300 °C, in most or all of the last cycles, rev-vdW-DF2 favours solid C after Rh(Me-amd)(CO)2, by 0.95 eV an atom; and RhO2 after O3, by 1.18 eV an atom. The model keeps such atoms on top, for another dose to remove, so a real film may be less pure, or that solid. The precursor's carbon has no sink in the model's main runs, so any that stays shuts the face, and limits the growth by assumption. A lack of deposition by the precursor alone, or a window's upper end, is therefore no sign that it's stable. In the other limit, if its carbon can also become graphite with no barrier, which may be too easy, the precursor alone first goes on depositing at 275 °C in rev-vdW-DF2. Only bare C atoms and chains become graphite, so any other fragments can jam the face, and delay that by over 100 K. Growth counts as self-limited at 150 and 200 °C in RPBE, though it's unlimited at a lower temperature. Only thresholds tell the two apart, so it may still rise in step with the dose. At 275 to 300 °C in optB88-vdW the cycles don't settle, but swing, and their mean is given. Such swings need the model's uniform layer, and may not be real.", "RPBE": 423.0}, {"member": "O3 and then H2", "note": "With shared crowding, none. The cycles already deposit from 423 K in optB88-vdW (solid C) and 398 K in RPBE (solid C), and only the favouring of that solid keeps this from counting. How much of it would form wasn't calculated. At 225 °C rev-vdW-DF2 favours solid C after Rh(Me-amd)(CO)2, by 1.06 eV an atom; and RhO2 after O3, by 1.27 eV an atom. The model keeps such atoms on top, for another dose to remove, so a real film may be less pure, or that solid. Its outcome depends on steps whose tops weren't found. The precursor's carbon has no sink in the model's main runs, so any that stays shuts the face, and limits the growth by assumption. A lack of deposition by the precursor alone, or a window's upper end, is therefore no sign that it's stable. In the other limit, if its carbon can also become graphite with no barrier, which may be too easy, the precursor alone first goes on depositing at 275 °C in rev-vdW-DF2. Only bare C atoms and chains become graphite, so any other fragments can jam the face, and delay that by over 100 K. Growth counts as self-limited at 550 °C in RPBE, though it's unlimited at a lower temperature. Only thresholds tell the two apart, so it may still rise in step with the dose.", "rev-vdW-DF2": 448.0, "r²SCAN+rVV10": 448.0, "optB88-vdW": 448.0, "RPBE": 423.0}, {"member": "Si2H6", "note": "None up to 923 K in rev-vdW-DF2, r²SCAN+rVV10, optB88-vdW and RPBE. How much of it would form wasn't calculated. The precursor's carbon has no sink in the model's main runs, so any that stays shuts the face, and limits the growth by assumption. A lack of deposition by the precursor alone, or a window's upper end, is therefore no sign that it's stable. In the other limit, if its carbon can also become graphite with no barrier, which may be too easy, the precursor alone first goes on depositing at 275 °C in rev-vdW-DF2. Only bare C atoms and chains become graphite, so any other fragments can jam the face, and delay that by over 100 K. Growth counts as self-limited at 300 °C in rev-vdW-DF2; 150 to 375 °C in RPBE, though it's unlimited at a lower temperature. Only thresholds tell the two apart, so it may still rise in step with the dose."}, {"member": "SiH4", "note": "None up to 923 K in rev-vdW-DF2, r²SCAN+rVV10, optB88-vdW and RPBE. How much of it would form wasn't calculated. The precursor's carbon has no sink in the model's main runs, so any that stays shuts the face, and limits the growth by assumption. A lack of deposition by the precursor alone, or a window's upper end, is therefore no sign that it's stable. In the other limit, if its carbon can also become graphite with no barrier, which may be too easy, the precursor alone first goes on depositing at 275 °C in rev-vdW-DF2. Only bare C atoms and chains become graphite, so any other fragments can jam the face, and delay that by over 100 K. Growth counts as self-limited at 300 °C in rev-vdW-DF2; 150 to 375 °C in RPBE, though it's unlimited at a lower temperature. Only thresholds tell the two apart, so it may still rise in step with the dose."}, {"member": "Zn(C2H5)2", "note": "None up to 923 K in rev-vdW-DF2, r²SCAN+rVV10, optB88-vdW and RPBE. The cycles already deposit from 548 K in rev-vdW-DF2 (solid C), 923 K in r²SCAN+rVV10 (solid C) and 548 K in optB88-vdW (solid C), and only the favouring of that solid keeps this from counting. How much of it would form wasn't calculated. The precursor's carbon has no sink in the model's main runs, so any that stays shuts the face, and limits the growth by assumption. A lack of deposition by the precursor alone, or a window's upper end, is therefore no sign that it's stable. In the other limit, if its carbon can also become graphite with no barrier, which may be too easy, the precursor alone first goes on depositing at 275 °C in rev-vdW-DF2. Only bare C atoms and chains become graphite, so any other fragments can jam the face, and delay that by over 100 K. Zn leaves as fast as its vapour pressure in the model allows at 50 °C in rev-vdW-DF2; 200 to 650 °C in r²SCAN+rVV10. That rate is an upper bound, and the pressure can be several powers of ten off, so any etching, onset or end of growth there is unsure."}, {"member": "chd", "note": "None up to 923 K in rev-vdW-DF2, r²SCAN+rVV10 and optB88-vdW. The cycles already deposit from 548 K in rev-vdW-DF2 (solid C), 898 K in r²SCAN+rVV10 (solid C) and 548 K in optB88-vdW (solid C), and only the favouring of that solid keeps this from counting. How much of it would form wasn't calculated. The precursor's carbon has no sink in the model's main runs, so any that stays shuts the face, and limits the growth by assumption. A lack of deposition by the precursor alone, or a window's upper end, is therefore no sign that it's stable. In the other limit, if its carbon can also become graphite with no barrier, which may be too easy, the precursor alone first goes on depositing at 275 °C in rev-vdW-DF2. Only bare C atoms and chains become graphite, so any other fragments can jam the face, and delay that by over 100 K. Growth counts as self-limited at 150 to 550 °C in RPBE, though it's unlimited at a lower temperature. Only thresholds tell the two apart, so it may still rise in step with the dose. At 300 °C in r²SCAN+rVV10 the cycles don't settle, but swing, and their mean is given. Such swings need the model's uniform layer, and may not be real.", "RPBE": 348.0}]}, {"quantity": "the width of the film's window of self-limited growth up to 400 °C, in K (25 for each temperature in it)", "methods_and_checks": ["Our own mean-field simulations of thermal ALD on one face of the film, every 25 °C from 50 to 650 °C, with rate constants from plane-wave DFT: rev-vdW-DF2's structures and vibrations, and each functional's single points. Doses are 10 Pa of the precursor for 2 s and 100 Pa of each co-reactant for 10 s. optB88-vdW is close kin to rev-vdW-DF2, and RPBE has no dispersion, which can give a molecule a false barrier to landing. The model has only the film's own surface and buries free carbon only where a quantity says so, so it can miss the decomposition that ends a real window. It assumes that by-products never return, so that an uphill cycle can run, that a dose of Si or B limits itself, and that just one layer of a compound film can react in a cycle, and mixes freely. It also assumes that H and a co-reactant's own species don't crowd the precursor's, though in DFT's layers they do. Many windows rest on that, so a note gives rev-vdW-DF2's value with shared crowding where it differs. Each cycle has its own list of steps, whose choice can change a carbon-bearing precursor's growth hundreds of times, and decide whether there is any. A full layer can jam, since a step's products need their whole size in it, which can give a false lack of growth. Growth can be very sensitive to those sizes: making one residue 7% smaller cut one cycle's a hundredfold, and giving fragments that differ only in H their own sizes, in place of one, moved some onsets by over 200 K, in several functionals alike. Growth counts as the film's where it's near its composition, the precursor doesn't go on depositing with its residues, and no one foreign solid stays favoured, with over one atom a nm² of its foreign elements on the face, through all the doses (in unlimited growth, the precursor's) of the last cycle, or of most of the last ones where they swing. One usually is after some dose, so a real film may be impure. Growth doesn't count as self-limited where a longer dose of the precursor, or of a co-reactant with Al or Zn, was found to raise the deposit steeply, to several layers. All four functionals put every checked deposition from a halide, a carbonyl or RuO4 too far uphill, by about half of its enthalpy's mean size, so a lack of growth, or etching, may be false even where they agree. This model missed our pass mark against published processes (70% of each outcome right, and temperatures within 50 K, better than guessing their median and 75% in order). So did an earlier version, whose cases guided its changes. It ran at its own doses, on flat faces, and is fitted to no case, but wasn't built blind to any. Growth counted, self-limited or not, at any temperature that the paper tried, unless one foreign solid stayed favoured. The figures are rev-vdW-DF2's. Its new cases are too few for a pass. Of 6 processes that grew the metal, it grew it in 3, but all of those are just old cases with one more dose. In 6 that grew an oxide or a nitride, it grew no metal, but nothing else either. For 7 precursors, its temperatures of decomposition were a mean 219 K from the published ones (42% of the absolute temperature; +162 K with its sign), or 120 K (23%; +40 K) if their carbon can become graphite, against 85 K for guessing their median. Many of the published ones are only upper bounds, and one is disputed. On the old cases, which are no test of the changes, it grew the metal in 19 of the 24 that did (RPBE in 4, and rev-vdW-DF2 in 2 if every adsorbate crowds every other), and wrongly in 3 of the 11 that didn't. It was off by 78 K (16%; +58 K) in 18 lowest reported temperatures of growth, against 47 K for guessing, and by 267 K (50%; +255 K) in 8 of decomposition, or 126 K (24%; +37 K) with graphite, against 86 K. Temperatures outside 50 to 650 °C count as those ends, and without graphite 9 of the 15 precursors didn't decompose below 650 °C. Most of the processes that grew the metal burn the ligands of Ru, Rh or Ir, and none confirms the model's growth from a chloride, or of a silicide or an aluminide. The model also missed our pass mark on published processes for Co, Cu, Ni, Pt, W and four nitrides, with no silicide or aluminide among them. They were listed beforehand, but the model was then changed after runs on closely related cycles, and a few weren't calculated. In rev-vdW-DF2 it grew the metal in 13 of 15 that did (7 if every adsorbate crowds every other, and 4 in RPBE), though two of those were only a Cu precursor's own decomposition. The count stayed at 13 until more of nitrogen's steps were added, which made it 14, but that came after these results had been seen, so the gain is no test. It grew the metal in just 2 of 12 more that had been set aside as poorer tests. It grew a conducting nitride in 2 of 10 that did, and only from 450 °C. Of 28 that gave an oxide, another nitride or nothing, it wrongly grew the conductor in 11 (4 with that crowding), and nothing in 14. With O₂ or O₃ as the only co-reactant, all 12 processes of Co, Cu, Ni and W really gave oxides, but it gave the metal in 7. It was off by a mean 122 K (23% of the absolute temperature; +89 K with its sign) in 11 lowest reported temperatures of growth, most of all on the nitrides, against 79 K for guessing their median. In 11 temperatures of decomposition, many only bounds and none on Cu or Ni, it was off by 264 K (51%; +264 K), or 135 K (26%; +84 K) with graphite, against 66 K. Those figures count as 650 °C the 2 that didn't grow below that, and the 7 that didn't decompose (1 with graphite)."], "members": [{"member": "(CH3)2NNH2", "note": "At 325 to 350 °C in RPBE the deposit rises in step with the precursor's dose, though the precursor alone deposits almost nothing. That run has only the shared steps, and may crowd the precursor's own O, N or Si differently, so either result may be false. The precursor's carbon has no sink in the model's main runs, so any that stays shuts the face, and limits the growth by assumption. A lack of deposition by the precursor alone, or a window's upper end, is therefore no sign that it's stable. In the other limit, if its carbon can also become graphite with no barrier, which may be too easy, the precursor alone first goes on depositing at 275 °C in rev-vdW-DF2. Only bare C atoms and chains become graphite, so any other fragments can jam the face, and delay that by over 100 K. Growth counts as self-limited at 300 °C in rev-vdW-DF2; 150 to 275 °C in RPBE, though it's unlimited at a lower temperature. Only thresholds tell the two apart, so it may still rise in step with the dose.", "rev-vdW-DF2": 0.0, "r²SCAN+rVV10": 0.0, "optB88-vdW": 0.0}, {"member": "(CH3)3CNH2", "note": "The precursor's carbon has no sink in the model's main runs, so any that stays shuts the face, and limits the growth by assumption. A lack of deposition by the precursor alone, or a window's upper end, is therefore no sign that it's stable. In the other limit, if its carbon can also become graphite with no barrier, which may be too easy, the precursor alone first goes on depositing at 275 °C in rev-vdW-DF2. Only bare C atoms and chains become graphite, so any other fragments can jam the face, and delay that by over 100 K. Growth counts as self-limited at 150 to 375 °C in RPBE, though it's unlimited at a lower temperature. Only thresholds tell the two apart, so it may still rise in step with the dose.", "rev-vdW-DF2": 0.0, "r²SCAN+rVV10": 0.0, "optB88-vdW": 0.0, "RPBE": 0.0}, {"member": "Al(CH3)3", "note": "The precursor's carbon has no sink in the model's main runs, so any that stays shuts the face, and limits the growth by assumption. A lack of deposition by the precursor alone, or a window's upper end, is therefore no sign that it's stable. In the other limit, if its carbon can also become graphite with no barrier, which may be too easy, the precursor alone first goes on depositing at 275 °C in rev-vdW-DF2. Only bare C atoms and chains become graphite, so any other fragments can jam the face, and delay that by over 100 K.", "rev-vdW-DF2": 0.0, "r²SCAN+rVV10": 0.0, "optB88-vdW": 0.0, "RPBE": 0.0}, {"member": "AlH3(N(CH3)3)", "note": "The precursor's carbon has no sink in the model's main runs, so any that stays shuts the face, and limits the growth by assumption. A lack of deposition by the precursor alone, or a window's upper end, is therefore no sign that it's stable. In the other limit, if its carbon can also become graphite with no barrier, which may be too easy, the precursor alone first goes on depositing at 275 °C in rev-vdW-DF2. Only bare C atoms and chains become graphite, so any other fragments can jam the face, and delay that by over 100 K.", "rev-vdW-DF2": 0.0, "r²SCAN+rVV10": 0.0, "optB88-vdW": 0.0, "RPBE": 0.0}, {"member": "B2H6", "note": "The precursor's carbon has no sink in the model's main runs, so any that stays shuts the face, and limits the growth by assumption. A lack of deposition by the precursor alone, or a window's upper end, is therefore no sign that it's stable. In the other limit, if its carbon can also become graphite with no barrier, which may be too easy, the precursor alone first goes on depositing at 275 °C in rev-vdW-DF2. Only bare C atoms and chains become graphite, so any other fragments can jam the face, and delay that by over 100 K. Growth counts as self-limited at 150 to 375 °C in RPBE, though it's unlimited at a lower temperature. Only thresholds tell the two apart, so it may still rise in step with the dose. Near or below the simulated amounts of B*, DFT's layers rebuild the face or react, so their saturation is unsure, and a real face may go on reacting.", "rev-vdW-DF2": 0.0, "r²SCAN+rVV10": 0.0, "optB88-vdW": 0.0, "RPBE": 0.0}, {"member": "CH3CH(CH3)OH", "note": "The precursor's carbon has no sink in the model's main runs, so any that stays shuts the face, and limits the growth by assumption. A lack of deposition by the precursor alone, or a window's upper end, is therefore no sign that it's stable. In the other limit, if its carbon can also become graphite with no barrier, which may be too easy, the precursor alone first goes on depositing at 275 °C in rev-vdW-DF2. Only bare C atoms and chains become graphite, so any other fragments can jam the face, and delay that by over 100 K. Growth counts as self-limited at 300 °C in rev-vdW-DF2; 150 to 375 °C in RPBE, though it's unlimited at a lower temperature. Only thresholds tell the two apart, so it may still rise in step with the dose.", "rev-vdW-DF2": 0.0, "r²SCAN+rVV10": 0.0, "optB88-vdW": 0.0, "RPBE": 50.0}, {"member": "CH3CH2I and then H2", "note": "With shared crowding, 0 K. The precursor's own deposition leaves 0 K of rev-vdW-DF2's window if its carbon can also become graphite with no barrier. At 300 °C rev-vdW-DF2 favours solid C after Rh(Me-amd)(CO)2, by 1.15 eV an atom; and C after CH3CH2I, by 1.03 eV an atom. The model keeps such atoms on top, for another dose to remove, so a real film may be less pure, or that solid. At 300 to 325 °C in RPBE the deposit rises in step with the precursor's dose, though the precursor alone deposits almost nothing. That run has only the shared steps, and may crowd the precursor's own O, N or Si differently, so either result may be false. The precursor's carbon has no sink in the model's main runs, so any that stays shuts the face, and limits the growth by assumption. A lack of deposition by the precursor alone, or a window's upper end, is therefore no sign that it's stable. In the other limit, if its carbon can also become graphite with no barrier, which may be too easy, the precursor alone first goes on depositing at 275 °C in rev-vdW-DF2. Only bare C atoms and chains become graphite, so any other fragments can jam the face, and delay that by over 100 K. Growth counts as self-limited at 300 °C in rev-vdW-DF2; 150 to 275 and 575 to 650 °C in RPBE, though it's unlimited at a lower temperature. Only thresholds tell the two apart, so it may still rise in step with the dose.", "optB88-vdW": 0.0, "RPBE": 150.0}, {"member": "CH3CH2OH", "note": "The precursor's carbon has no sink in the model's main runs, so any that stays shuts the face, and limits the growth by assumption. A lack of deposition by the precursor alone, or a window's upper end, is therefore no sign that it's stable. In the other limit, if its carbon can also become graphite with no barrier, which may be too easy, the precursor alone first goes on depositing at 275 °C in rev-vdW-DF2. Only bare C atoms and chains become graphite, so any other fragments can jam the face, and delay that by over 100 K. Growth counts as self-limited at 150 to 375 °C in RPBE, though it's unlimited at a lower temperature. Only thresholds tell the two apart, so it may still rise in step with the dose.", "rev-vdW-DF2": 0.0, "r²SCAN+rVV10": 0.0, "optB88-vdW": 0.0, "RPBE": 0.0}, {"member": "CH3OH", "note": "The precursor's carbon has no sink in the model's main runs, so any that stays shuts the face, and limits the growth by assumption. A lack of deposition by the precursor alone, or a window's upper end, is therefore no sign that it's stable. In the other limit, if its carbon can also become graphite with no barrier, which may be too easy, the precursor alone first goes on depositing at 275 °C in rev-vdW-DF2. Only bare C atoms and chains become graphite, so any other fragments can jam the face, and delay that by over 100 K. Growth counts as self-limited at 300 °C in rev-vdW-DF2; 150 to 375 °C in RPBE, though it's unlimited at a lower temperature. Only thresholds tell the two apart, so it may still rise in step with the dose.", "rev-vdW-DF2": 0.0, "r²SCAN+rVV10": 0.0, "optB88-vdW": 0.0, "RPBE": 50.0}, {"member": "H2", "note": "At 300 to 325 °C in RPBE the deposit rises in step with the precursor's dose, though the precursor alone deposits almost nothing. That run has only the shared steps, and may crowd the precursor's own O, N or Si differently, so either result may be false. The precursor's carbon has no sink in the model's main runs, so any that stays shuts the face, and limits the growth by assumption. A lack of deposition by the precursor alone, or a window's upper end, is therefore no sign that it's stable. In the other limit, if its carbon can also become graphite with no barrier, which may be too easy, the precursor alone first goes on depositing at 275 °C in rev-vdW-DF2. Only bare C atoms and chains become graphite, so any other fragments can jam the face, and delay that by over 100 K. Growth counts as self-limited at 150 to 275 and 575 to 650 °C in RPBE, though it's unlimited at a lower temperature. Only thresholds tell the two apart, so it may still rise in step with the dose.", "rev-vdW-DF2": 0.0, "optB88-vdW": 0.0, "RPBE": 150.0}, {"member": "H2O", "note": "The precursor's carbon has no sink in the model's main runs, so any that stays shuts the face, and limits the growth by assumption. A lack of deposition by the precursor alone, or a window's upper end, is therefore no sign that it's stable. In the other limit, if its carbon can also become graphite with no barrier, which may be too easy, the precursor alone first goes on depositing at 275 °C in rev-vdW-DF2. Only bare C atoms and chains become graphite, so any other fragments can jam the face, and delay that by over 100 K. Growth counts as self-limited at 300 °C in rev-vdW-DF2; 150 to 275, 325 to 450, 500 and 550 °C in RPBE, though it's unlimited at a lower temperature. Only thresholds tell the two apart, so it may still rise in step with the dose.", "rev-vdW-DF2": 0.0, "r²SCAN+rVV10": 0.0, "optB88-vdW": 0.0, "RPBE": 75.0}, {"member": "H2O2", "note": "With shared crowding, 0 K. The precursor's own deposition leaves 100 K of rev-vdW-DF2's window if its carbon can also become graphite with no barrier. At 250 °C rev-vdW-DF2 favours solid C after Rh(Me-amd)(CO)2, by 0.80 eV an atom; and RhO2 after H2O2, by 0.08 eV an atom. The model keeps such atoms on top, for another dose to remove, so a real film may be less pure, or that solid. Its outcome depends on steps whose tops weren't found. At 300 to 350 °C in RPBE the deposit rises in step with the precursor's dose, though the precursor alone deposits almost nothing. That run has only the shared steps, and may crowd the precursor's own O, N or Si differently, so either result may be false. The precursor's carbon has no sink in the model's main runs, so any that stays shuts the face, and limits the growth by assumption. A lack of deposition by the precursor alone, or a window's upper end, is therefore no sign that it's stable. In the other limit, if its carbon can also become graphite with no barrier, which may be too easy, the precursor alone first goes on depositing at 275 °C in rev-vdW-DF2. Only bare C atoms and chains become graphite, so any other fragments can jam the face, and delay that by over 100 K. Growth counts as self-limited at 150 to 200 and 250 to 275 °C in RPBE, though it's unlimited at a lower temperature. Only thresholds tell the two apart, so it may still rise in step with the dose.", "rev-vdW-DF2": 125.0, "r²SCAN+rVV10": 100.0, "optB88-vdW": 125.0}, {"member": "HCHO", "note": "The precursor's carbon has no sink in the model's main runs, so any that stays shuts the face, and limits the growth by assumption. A lack of deposition by the precursor alone, or a window's upper end, is therefore no sign that it's stable. In the other limit, if its carbon can also become graphite with no barrier, which may be too easy, the precursor alone first goes on depositing at 275 °C in rev-vdW-DF2. Only bare C atoms and chains become graphite, so any other fragments can jam the face, and delay that by over 100 K. Growth counts as self-limited at 150 to 325 °C in RPBE, though it's unlimited at a lower temperature. Only thresholds tell the two apart, so it may still rise in step with the dose.", "rev-vdW-DF2": 0.0, "r²SCAN+rVV10": 0.0, "optB88-vdW": 0.0, "RPBE": 50.0}, {"member": "HCOOH", "note": "The precursor's carbon has no sink in the model's main runs, so any that stays shuts the face, and limits the growth by assumption. A lack of deposition by the precursor alone, or a window's upper end, is therefore no sign that it's stable. In the other limit, if its carbon can also become graphite with no barrier, which may be too easy, the precursor alone first goes on depositing at 275 °C in rev-vdW-DF2. Only bare C atoms and chains become graphite, so any other fragments can jam the face, and delay that by over 100 K. Growth counts as self-limited at 150 to 550 °C in RPBE, though it's unlimited at a lower temperature. Only thresholds tell the two apart, so it may still rise in step with the dose.", "rev-vdW-DF2": 0.0, "r²SCAN+rVV10": 0.0, "optB88-vdW": 0.0, "RPBE": 50.0}, {"member": "HI and then H2", "note": "With shared crowding, 0 K. The precursor's own deposition leaves 0 K of rev-vdW-DF2's window if its carbon can also become graphite with no barrier. At 300 °C rev-vdW-DF2 favours solid C after Rh(Me-amd)(CO)2, by 1.15 eV an atom; and C after HI, by 0.87 eV an atom. The model keeps such atoms on top, for another dose to remove, so a real film may be less pure, or that solid. At 300 to 325 °C in RPBE the deposit rises in step with the precursor's dose, though the precursor alone deposits almost nothing. That run has only the shared steps, and may crowd the precursor's own O, N or Si differently, so either result may be false. The precursor's carbon has no sink in the model's main runs, so any that stays shuts the face, and limits the growth by assumption. A lack of deposition by the precursor alone, or a window's upper end, is therefore no sign that it's stable. In the other limit, if its carbon can also become graphite with no barrier, which may be too easy, the precursor alone first goes on depositing at 275 °C in rev-vdW-DF2. Only bare C atoms and chains become graphite, so any other fragments can jam the face, and delay that by over 100 K. Growth counts as self-limited at 300 °C in rev-vdW-DF2; 150 to 275 and 575 to 650 °C in RPBE, though it's unlimited at a lower temperature. Only thresholds tell the two apart, so it may still rise in step with the dose.", "optB88-vdW": 0.0, "RPBE": 150.0}, {"member": "N2H4", "note": "At 325 to 350 °C in RPBE the deposit rises in step with the precursor's dose, though the precursor alone deposits almost nothing. That run has only the shared steps, and may crowd the precursor's own O, N or Si differently, so either result may be false. The precursor's carbon has no sink in the model's main runs, so any that stays shuts the face, and limits the growth by assumption. A lack of deposition by the precursor alone, or a window's upper end, is therefore no sign that it's stable. In the other limit, if its carbon can also become graphite with no barrier, which may be too easy, the precursor alone first goes on depositing at 275 °C in rev-vdW-DF2. Only bare C atoms and chains become graphite, so any other fragments can jam the face, and delay that by over 100 K. Growth counts as self-limited at 300 °C in rev-vdW-DF2; 150 to 275 °C in RPBE, though it's unlimited at a lower temperature. Only thresholds tell the two apart, so it may still rise in step with the dose.", "rev-vdW-DF2": 0.0, "optB88-vdW": 0.0, "RPBE": 125.0}, {"member": "N2O", "note": "The precursor's own deposition leaves 0 K of rev-vdW-DF2's window if its carbon can also become graphite with no barrier. At 300 °C rev-vdW-DF2 favours solid C after Rh(Me-amd)(CO)2, by 1.10 eV an atom; and RhO2 after N2O, by 0.05 eV an atom. The model keeps such atoms on top, for another dose to remove, so a real film may be less pure, or that solid. Its outcome depends on steps whose tops weren't found. The precursor's carbon has no sink in the model's main runs, so any that stays shuts the face, and limits the growth by assumption. A lack of deposition by the precursor alone, or a window's upper end, is therefore no sign that it's stable. In the other limit, if its carbon can also become graphite with no barrier, which may be too easy, the precursor alone first goes on depositing at 275 °C in rev-vdW-DF2. Only bare C atoms and chains become graphite, so any other fragments can jam the face, and delay that by over 100 K. Growth counts as self-limited at 150 to 250 and 300 °C in RPBE, though it's unlimited at a lower temperature. Only thresholds tell the two apart, so it may still rise in step with the dose. At 200 °C in rev-vdW-DF2, where no growth is given, Rh starts to deposit within 200 more cycles, though perhaps not as the pure film. A functional was run so long at one temperature at most, so growth may start late at others too. At 250 °C in rev-vdW-DF2; 225 to 275 °C in optB88-vdW the cycles don't settle, but swing, and their mean is given. Such swings need the model's uniform layer, and may not be real.", "r²SCAN+rVV10": 0.0, "optB88-vdW": 50.0, "RPBE": 0.0}, {"member": "NH3", "note": "The precursor's carbon has no sink in the model's main runs, so any that stays shuts the face, and limits the growth by assumption. A lack of deposition by the precursor alone, or a window's upper end, is therefore no sign that it's stable. In the other limit, if its carbon can also become graphite with no barrier, which may be too easy, the precursor alone first goes on depositing at 275 °C in rev-vdW-DF2. Only bare C atoms and chains become graphite, so any other fragments can jam the face, and delay that by over 100 K. Growth counts as self-limited at 300 °C in rev-vdW-DF2; 150 to 650 °C in RPBE, though it's unlimited at a lower temperature. Only thresholds tell the two apart, so it may still rise in step with the dose.", "rev-vdW-DF2": 0.0, "r²SCAN+rVV10": 0.0, "optB88-vdW": 0.0, "RPBE": 50.0}, {"member": "NH3 and then H2", "note": "With shared crowding, 25 K. The precursor's own deposition leaves 25 K of rev-vdW-DF2's window if its carbon can also become graphite with no barrier. At 300 °C rev-vdW-DF2 favours solid C after Rh(Me-amd)(CO)2, by 1.14 eV an atom; and C after NH3, by 0.31 eV an atom. The model keeps such atoms on top, for another dose to remove, so a real film may be less pure, or that solid. At 300 to 325 °C in RPBE the deposit rises in step with the precursor's dose, though the precursor alone deposits almost nothing. That run has only the shared steps, and may crowd the precursor's own O, N or Si differently, so either result may be false. The precursor's carbon has no sink in the model's main runs, so any that stays shuts the face, and limits the growth by assumption. A lack of deposition by the precursor alone, or a window's upper end, is therefore no sign that it's stable. In the other limit, if its carbon can also become graphite with no barrier, which may be too easy, the precursor alone first goes on depositing at 275 °C in rev-vdW-DF2. Only bare C atoms and chains become graphite, so any other fragments can jam the face, and delay that by over 100 K. Growth counts as self-limited at 300 °C in optB88-vdW; 150 to 275 and 575 to 650 °C in RPBE, though it's unlimited at a lower temperature. Only thresholds tell the two apart, so it may still rise in step with the dose.", "rev-vdW-DF2": 50.0, "RPBE": 150.0}, {"member": "O2", "note": "With shared crowding, 0 K. The precursor's own deposition leaves 25 K of rev-vdW-DF2's window if its carbon can also become graphite with no barrier. At 300 °C rev-vdW-DF2 favours solid C after Rh(Me-amd)(CO)2, by 0.85 eV an atom; and RhO2 after O2, by 0.38 eV an atom. The model keeps such atoms on top, for another dose to remove, so a real film may be less pure, or that solid. At 325 °C in RPBE the deposit rises in step with the precursor's dose, though the precursor alone deposits almost nothing. That run has only the shared steps, and may crowd the precursor's own O, N or Si differently, so either result may be false. The precursor's carbon has no sink in the model's main runs, so any that stays shuts the face, and limits the growth by assumption. A lack of deposition by the precursor alone, or a window's upper end, is therefore no sign that it's stable. In the other limit, if its carbon can also become graphite with no barrier, which may be too easy, the precursor alone first goes on depositing at 275 °C in rev-vdW-DF2. Only bare C atoms and chains become graphite, so any other fragments can jam the face, and delay that by over 100 K. RhO2 leaves as fast as its vapour pressure in the model allows at 350 to 400 °C in RPBE. That rate is an upper bound, and the pressure can be several powers of ten off, so any etching, onset or end of growth there is unsure. Growth counts as self-limited at 300 °C in optB88-vdW; 150, 225 and 275 to 300 °C in RPBE, though it's unlimited at a lower temperature. Only thresholds tell the two apart, so it may still rise in step with the dose. At 275 °C in r²SCAN+rVV10; 275 °C in optB88-vdW the cycles don't settle, but swing, and their mean is given. Such swings need the model's uniform layer, and may not be real.", "rev-vdW-DF2": 50.0, "RPBE": 50.0}, {"member": "O2 and then CH3OH", "note": "With shared crowding, 0 K. At 275 °C rev-vdW-DF2 favours solid C after Rh(Me-amd)(CO)2, by 0.72 eV an atom; and RhO2 after O2, by 0.38 eV an atom; and C after CH3OH, by 0.48 eV an atom. The model keeps such atoms on top, for another dose to remove, so a real film may be less pure, or that solid. At 325 °C in RPBE the deposit rises in step with the precursor's dose, though the precursor alone deposits almost nothing. That run has only the shared steps, and may crowd the precursor's own O, N or Si differently, so either result may be false. The precursor's carbon has no sink in the model's main runs, so any that stays shuts the face, and limits the growth by assumption. A lack of deposition by the precursor alone, or a window's upper end, is therefore no sign that it's stable. In the other limit, if its carbon can also become graphite with no barrier, which may be too easy, the precursor alone first goes on depositing at 275 °C in rev-vdW-DF2. Only bare C atoms and chains become graphite, so any other fragments can jam the face, and delay that by over 100 K. RhO2 leaves as fast as its vapour pressure in the model allows at 350 to 400 °C in RPBE. That rate is an upper bound, and the pressure can be several powers of ten off, so any etching, onset or end of growth there is unsure. Growth counts as self-limited at 225 and 275 to 300 °C in RPBE, though it's unlimited at a lower temperature. Only thresholds tell the two apart, so it may still rise in step with the dose. At 275 and 325 °C in r²SCAN+rVV10; 275 to 300 °C in optB88-vdW the cycles don't settle, but swing, and their mean is given. Such swings need the model's uniform layer, and may not be real.", "optB88-vdW": 0.0, "RPBE": 50.0}, {"member": "O2 and then H2", "note": "With shared crowding, 75 K. The precursor's own deposition leaves 75 K of rev-vdW-DF2's window if its carbon can also become graphite with no barrier. At 275 °C rev-vdW-DF2 favours solid C after Rh(Me-amd)(CO)2, by 0.73 eV an atom; and RhO2 after O2, by 0.38 eV an atom. The model keeps such atoms on top, for another dose to remove, so a real film may be less pure, or that solid. Its outcome depends on steps whose tops weren't found. The precursor's carbon has no sink in the model's main runs, so any that stays shuts the face, and limits the growth by assumption. A lack of deposition by the precursor alone, or a window's upper end, is therefore no sign that it's stable. In the other limit, if its carbon can also become graphite with no barrier, which may be too easy, the precursor alone first goes on depositing at 275 °C in rev-vdW-DF2. Only bare C atoms and chains become graphite, so any other fragments can jam the face, and delay that by over 100 K. RhO2 leaves as fast as its vapour pressure in the model allows at 350 to 400 °C in RPBE. That rate is an upper bound, and the pressure can be several powers of ten off, so any etching, onset or end of growth there is unsure. Growth counts as self-limited at 275 to 300 °C in RPBE, though it's unlimited at a lower temperature. Only thresholds tell the two apart, so it may still rise in step with the dose. At 175 °C in optB88-vdW the cycles don't settle, but swing, and their mean is given. Such swings need the model's uniform layer, and may not be real.", "rev-vdW-DF2": 100.0, "r²SCAN+rVV10": 125.0, "optB88-vdW": 150.0, "RPBE": 50.0}, {"member": "O2 and then NH3", "note": "With shared crowding, 0 K. The precursor's own deposition leaves 0 K of rev-vdW-DF2's window if its carbon can also become graphite with no barrier. At 300 °C rev-vdW-DF2 favours solid C after Rh(Me-amd)(CO)2, by 1.12 eV an atom; and RhO2 after O2, by 0.40 eV an atom; and RhO2 after NH3, by 0.39 eV an atom. The model keeps such atoms on top, for another dose to remove, so a real film may be less pure, or that solid. The precursor's carbon has no sink in the model's main runs, so any that stays shuts the face, and limits the growth by assumption. A lack of deposition by the precursor alone, or a window's upper end, is therefore no sign that it's stable. In the other limit, if its carbon can also become graphite with no barrier, which may be too easy, the precursor alone first goes on depositing at 275 °C in rev-vdW-DF2. Only bare C atoms and chains become graphite, so any other fragments can jam the face, and delay that by over 100 K. RhO2 leaves as fast as its vapour pressure in the model allows at 350 to 400 °C in RPBE. That rate is an upper bound, and the pressure can be several powers of ten off, so any etching, onset or end of growth there is unsure. Growth counts as self-limited at 300 °C in rev-vdW-DF2; 225 °C in RPBE, though it's unlimited at a lower temperature. Only thresholds tell the two apart, so it may still rise in step with the dose. At 275 °C in rev-vdW-DF2; 275 to 300 °C in r²SCAN+rVV10; 275 to 300 °C in optB88-vdW the cycles don't settle, but swing, and their mean is given. Such swings need the model's uniform layer, and may not be real.", "r²SCAN+rVV10": 0.0, "optB88-vdW": 0.0, "RPBE": 0.0}, {"member": "O3", "note": "With shared crowding, 0 K. At 300 °C, in most or all of the last cycles, rev-vdW-DF2 favours solid C after Rh(Me-amd)(CO)2, by 0.95 eV an atom; and RhO2 after O3, by 1.18 eV an atom. The model keeps such atoms on top, for another dose to remove, so a real film may be less pure, or that solid. The precursor's carbon has no sink in the model's main runs, so any that stays shuts the face, and limits the growth by assumption. A lack of deposition by the precursor alone, or a window's upper end, is therefore no sign that it's stable. In the other limit, if its carbon can also become graphite with no barrier, which may be too easy, the precursor alone first goes on depositing at 275 °C in rev-vdW-DF2. Only bare C atoms and chains become graphite, so any other fragments can jam the face, and delay that by over 100 K. Growth counts as self-limited at 150 and 200 °C in RPBE, though it's unlimited at a lower temperature. Only thresholds tell the two apart, so it may still rise in step with the dose. At 275 to 300 °C in optB88-vdW the cycles don't settle, but swing, and their mean is given. Such swings need the model's uniform layer, and may not be real.", "r²SCAN+rVV10": 0.0, "optB88-vdW": 0.0, "RPBE": 50.0}, {"member": "O3 and then H2", "note": "With shared crowding, 0 K. The precursor's own deposition leaves 100 K of rev-vdW-DF2's window if its carbon can also become graphite with no barrier. At 225 °C rev-vdW-DF2 favours solid C after Rh(Me-amd)(CO)2, by 1.06 eV an atom; and RhO2 after O3, by 1.27 eV an atom. The model keeps such atoms on top, for another dose to remove, so a real film may be less pure, or that solid. Its outcome depends on steps whose tops weren't found. The precursor's carbon has no sink in the model's main runs, so any that stays shuts the face, and limits the growth by assumption. A lack of deposition by the precursor alone, or a window's upper end, is therefore no sign that it's stable. In the other limit, if its carbon can also become graphite with no barrier, which may be too easy, the precursor alone first goes on depositing at 275 °C in rev-vdW-DF2. Only bare C atoms and chains become graphite, so any other fragments can jam the face, and delay that by over 100 K. Growth counts as self-limited at 550 °C in RPBE, though it's unlimited at a lower temperature. Only thresholds tell the two apart, so it may still rise in step with the dose.", "rev-vdW-DF2": 125.0, "r²SCAN+rVV10": 150.0, "optB88-vdW": 150.0, "RPBE": 0.0}, {"member": "Si2H6", "note": "The precursor's carbon has no sink in the model's main runs, so any that stays shuts the face, and limits the growth by assumption. A lack of deposition by the precursor alone, or a window's upper end, is therefore no sign that it's stable. In the other limit, if its carbon can also become graphite with no barrier, which may be too easy, the precursor alone first goes on depositing at 275 °C in rev-vdW-DF2. Only bare C atoms and chains become graphite, so any other fragments can jam the face, and delay that by over 100 K. Growth counts as self-limited at 300 °C in rev-vdW-DF2; 150 to 375 °C in RPBE, though it's unlimited at a lower temperature. Only thresholds tell the two apart, so it may still rise in step with the dose.", "rev-vdW-DF2": 0.0, "r²SCAN+rVV10": 0.0, "optB88-vdW": 0.0, "RPBE": 0.0}, {"member": "SiH4", "note": "The precursor's carbon has no sink in the model's main runs, so any that stays shuts the face, and limits the growth by assumption. A lack of deposition by the precursor alone, or a window's upper end, is therefore no sign that it's stable. In the other limit, if its carbon can also become graphite with no barrier, which may be too easy, the precursor alone first goes on depositing at 275 °C in rev-vdW-DF2. Only bare C atoms and chains become graphite, so any other fragments can jam the face, and delay that by over 100 K. Growth counts as self-limited at 300 °C in rev-vdW-DF2; 150 to 375 °C in RPBE, though it's unlimited at a lower temperature. Only thresholds tell the two apart, so it may still rise in step with the dose.", "rev-vdW-DF2": 0.0, "r²SCAN+rVV10": 0.0, "optB88-vdW": 0.0, "RPBE": 0.0}, {"member": "Zn(C2H5)2", "note": "The precursor's carbon has no sink in the model's main runs, so any that stays shuts the face, and limits the growth by assumption. A lack of deposition by the precursor alone, or a window's upper end, is therefore no sign that it's stable. In the other limit, if its carbon can also become graphite with no barrier, which may be too easy, the precursor alone first goes on depositing at 275 °C in rev-vdW-DF2. Only bare C atoms and chains become graphite, so any other fragments can jam the face, and delay that by over 100 K. Zn leaves as fast as its vapour pressure in the model allows at 50 °C in rev-vdW-DF2; 200 to 650 °C in r²SCAN+rVV10. That rate is an upper bound, and the pressure can be several powers of ten off, so any etching, onset or end of growth there is unsure.", "rev-vdW-DF2": 0.0, "r²SCAN+rVV10": 0.0, "optB88-vdW": 0.0, "RPBE": 0.0}, {"member": "chd", "note": "The precursor's carbon has no sink in the model's main runs, so any that stays shuts the face, and limits the growth by assumption. A lack of deposition by the precursor alone, or a window's upper end, is therefore no sign that it's stable. In the other limit, if its carbon can also become graphite with no barrier, which may be too easy, the precursor alone first goes on depositing at 275 °C in rev-vdW-DF2. Only bare C atoms and chains become graphite, so any other fragments can jam the face, and delay that by over 100 K. Growth counts as self-limited at 150 to 550 °C in RPBE, though it's unlimited at a lower temperature. Only thresholds tell the two apart, so it may still rise in step with the dose. At 300 °C in r²SCAN+rVV10 the cycles don't settle, but swing, and their mean is given. Such swings need the model's uniform layer, and may not be real.", "rev-vdW-DF2": 0.0, "r²SCAN+rVV10": 0.0, "optB88-vdW": 0.0, "RPBE": 75.0}]}]}